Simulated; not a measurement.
{"formula": "Y4Se7S", "space_group": "P1", "property": "Raman spectrum", "method": {"name": "harmonic modes at Γ, from force constants, Born charges and Raman tensors by perturbation theory in r²SCAN, with Placzek's formula for a powder's areas at 532 nm and 300 K, off resonance", "program": "The DFT code, with our own scripts for the modes, their symmetries and their areas", "known_error": "In our tests on 40 insulators, half of 110 measured Raman lines were met within 1.4%, and nine in ten within 7%."}, "notes": ["Strongest means of largest area. Widths aren't calculated, and a narrow line may stand taller.", "Only a few kinds of bond are examined in naming a mode's motion, so it may also stretch others.", "Stability away from Γ wasn't calculated."], "caution": "Some of these results are doubtful; see the notes after them.", "values": {"lines_allowed_by_symmetry": 33, "strongest_line_cm-1": null, "strongest_line_percent_of_area": null, "strongest_line_efficiency_1e-9_per_cm_per_sr": null, "total_efficiency_1e-9_per_cm_per_sr": null, "lines": [{"frequency_cm-1": 48, "symmetry": "A", "area_percent_of_strongest": null, "kinetic_energy_and_motion": "Se 75%, Y 24%; stretches Se–Se"}, {"frequency_cm-1": 71, "symmetry": "A", "area_percent_of_strongest": null, "kinetic_energy_and_motion": "Y 78%, Se 20%"}, {"frequency_cm-1": 78, "symmetry": "A", "area_percent_of_strongest": null, "kinetic_energy_and_motion": "Y 71%, Se 29%"}, {"frequency_cm-1": 83, "symmetry": "A", "area_percent_of_strongest": null, "kinetic_energy_and_motion": "Se 59%, Y 40%"}, {"frequency_cm-1": 86, "symmetry": "A", "area_percent_of_strongest": null, "kinetic_energy_and_motion": "Se 58%, Y 40%"}, {"frequency_cm-1": 91, "symmetry": "A", "area_percent_of_strongest": null, "kinetic_energy_and_motion": "Y 75%, Se 23%"}, {"frequency_cm-1": 94, "symmetry": "A", "area_percent_of_strongest": null, "kinetic_energy_and_motion": "Y 53%, Se 46%"}, {"frequency_cm-1": 94, "symmetry": "A", "area_percent_of_strongest": null, "kinetic_energy_and_motion": "Se 81%, Y 18%"}, {"frequency_cm-1": 104, "symmetry": "A", "area_percent_of_strongest": null, "kinetic_energy_and_motion": "Se 79%, Y 21%"}, {"frequency_cm-1": 110, "symmetry": "A", "area_percent_of_strongest": null, "kinetic_energy_and_motion": "Y 63%, Se 37%"}, {"frequency_cm-1": 115, "symmetry": "A", "area_percent_of_strongest": null, "kinetic_energy_and_motion": "Se 76%, Y 19%"}, {"frequency_cm-1": 120, "symmetry": "A", "area_percent_of_strongest": null, "kinetic_energy_and_motion": "Se 80%, Y 20%"}, {"frequency_cm-1": 127, "symmetry": "A", "area_percent_of_strongest": null, "kinetic_energy_and_motion": "Se 75%, Y 20%"}, {"frequency_cm-1": 141, "symmetry": "A", "area_percent_of_strongest": null, "kinetic_energy_and_motion": "Se 51%, Y 26%, S 22%"}, {"frequency_cm-1": 144, "symmetry": "A", "area_percent_of_strongest": null, "kinetic_energy_and_motion": "Se 69%, Y 18%"}, {"frequency_cm-1": 150, "symmetry": "A", "area_percent_of_strongest": null, "kinetic_energy_and_motion": "Se 70%, Y 28%"}, {"frequency_cm-1": 153, "symmetry": "A", "area_percent_of_strongest": null, "kinetic_energy_and_motion": "Se 72%, Y 28%"}, {"frequency_cm-1": 156, "symmetry": "A", "area_percent_of_strongest": null, "kinetic_energy_and_motion": "Se 61%, Y 34%"}, {"frequency_cm-1": 159, "symmetry": "A", "area_percent_of_strongest": null, "kinetic_energy_and_motion": "Se 56%, Y 44%"}, {"frequency_cm-1": 159, "symmetry": "A", "area_percent_of_strongest": null, "kinetic_energy_and_motion": "Se 75%, Y 24%"}, {"frequency_cm-1": 164, "symmetry": "A", "area_percent_of_strongest": null, "kinetic_energy_and_motion": "Se 55%, Y 26%, S 19%"}, {"frequency_cm-1": 169, "symmetry": "A", "area_percent_of_strongest": null, "kinetic_energy_and_motion": "Se 52%, Y 46%"}, {"frequency_cm-1": 172, "symmetry": "A", "area_percent_of_strongest": null, "kinetic_energy_and_motion": "Se 77%, Y 23%"}, {"frequency_cm-1": 176, "symmetry": "A", "area_percent_of_strongest": null, "kinetic_energy_and_motion": "Y 50%, Se 50%"}, {"frequency_cm-1": 180, "symmetry": "A", "area_percent_of_strongest": null, "kinetic_energy_and_motion": "Se 87%"}, {"frequency_cm-1": 183, "symmetry": "A", "area_percent_of_strongest": null, "kinetic_energy_and_motion": "Se 68%, Y 30%"}, {"frequency_cm-1": 186, "symmetry": "A", "area_percent_of_strongest": null, "kinetic_energy_and_motion": "Se 47%, Y 31%, S 23%"}, {"frequency_cm-1": 188, "symmetry": "A", "area_percent_of_strongest": null, "kinetic_energy_and_motion": "Y 63%, Se 35%"}, {"frequency_cm-1": 192, "symmetry": "A", "area_percent_of_strongest": null, "kinetic_energy_and_motion": "Se 55%, Y 45%"}, {"frequency_cm-1": 217, "symmetry": "A", "area_percent_of_strongest": null, "kinetic_energy_and_motion": "Se 85%; stretches Se–Se"}, {"frequency_cm-1": 226, "symmetry": "A", "area_percent_of_strongest": null, "kinetic_energy_and_motion": "Se 98%; stretches Se–Se"}, {"frequency_cm-1": 238, "symmetry": "A", "area_percent_of_strongest": null, "kinetic_energy_and_motion": "S 82%"}, {"frequency_cm-1": 242, "symmetry": "A", "area_percent_of_strongest": null, "kinetic_energy_and_motion": "S 79%"}], "optical_modes_by_where_symmetry_allows_them": {"Raman and infrared": "33A"}, "mean_electronic_permittivity": 14.04}, "structure": {"cell": {"a": 4.058, "b": 8.234, "c": 8.212, "alpha": 90.2, "beta": 90.03, "gamma": 89.95}, "sites": [["Y", "1a", 0, 0, 0], ["Y", "1a", 0.048, 0.4998, 0.0102], ["Y", "1a", 0.4837, 0.7602, 0.56], ["Y", "1a", 0.5585, 0.2475, 0.5589], ["Se", "1a", 0.0297, 0.5008, 0.6534], ["Se", "1a", 0.0865, 0.2452, 0.2865], ["Se", "1a", 0.4632, 0.0058, 0.2798], ["Se", "1a", 0.5132, 0.753, 0.9127], ["Se", "1a", 0.5291, 0.2503, 0.9126], ["Se", "1a", 0.578, 0.5081, 0.282], ["Se", "1a", 0.9532, 0.7476, 0.2858], ["S", "1a", 0.0103, 0.0001, 0.6514]], "relaxed_in": "r²SCAN", "starting_structure": "a guess, made by putting other elements into another crystal's structure, and relaxing or resizing it with learned potentials"}, "ground_state": {"method": "r²SCAN", "program": "dft", "energy_above_hull_meV_per_atom": 34, "magnetic_order": "none"}, "notes_on_the_results": {"notes": ["In r²SCAN the crystal has almost no gap, so any laser would be in resonance. So the lines' areas are unsettled, and nothing that rests on them counts as a value.", "Its lines under 50 cm⁻¹ aren't counted among the strongest, in the shares or in the efficiencies. They lie close to the laser's own line, and their areas go nearly as the inverse square of an unsure frequency. As calculated, and in percent of the strongest line above 50 cm⁻¹, the area is under 1 at 48 cm⁻¹.", "By the unsettled areas, the line of largest area above 50 cm⁻¹, at 150 cm⁻¹ and of symmetry A, has an efficiency of 326087 × 10⁻⁹ per cm and steradian, and 22% of the area of all the transverse lines above 50 cm⁻¹. Together, they have 1462812 × 10⁻⁹ per cm and steradian.", "In the vibration at 150 cm⁻¹, with the largest move of an atom taken as 0.1 Å, the first-order changes of length include −0.02 to +0.07 Å for Se–Se (2.49 to 2.99 Å long, and changing most at 2.49), −0.03 to +0.07 Å for Y–S (2.84 to 3.11 Å long, and changing most at 3.11) and −0.10 to +0.12 Å for Y–Se (2.90 to 3.17 Å long, and changing most at 2.94).", "For the three strongest lines above 50 cm⁻¹ by the unsettled areas, the sites with at least 15% of the kinetic energy are: Se2 (35%) in the A line at 150 cm⁻¹; Se3 (28%), Se2 (26%), Se7 (21%) and Se6 (21%) in the A line at 226 cm⁻¹; Y3 (26%) and Y4 (24%) in the A line at 91 cm⁻¹. An element's sites are numbered in the structure's order.", "With a least direct gap of only 1.24 eV in r²SCAN, the Raman strengths are rough, and in our test a gap of 1.2 eV gave ZnO the wrong strongest line. They grow fast as a gap narrows, so any error in the gap shows in them, and a laser of 2.33 eV that is near the real gap, or above it, gives other strengths, by resonance.", "Polar modes are given at their transverse frequencies, with only the Raman area that is scattered within about 15 cm⁻¹ of those. Their longitudinal and oblique waves scatter at other frequencies, up to 262 cm⁻¹, and are left out of the lines, the total and the shares.", "The remaining notes are on the crystal's structure and ground state.", "In r²SCAN, a gap as narrow as this crystal's is often half the real one, or less."]}, "run_times": {"this_property": ["r²SCAN DFPT Γ-point phonons, permittivity and Born charges with their ground state (12 atoms, 80 k-points, 336-point k-mesh for the density and further k-points of its own for the field's response): 19 min on 16 vCPUs (Intel Xeon).", "r²SCAN DFPT Raman tensors and χ⁽²⁾ with their ground state (12 atoms, 54 k-points, 385-point k-mesh for the density and further k-points of its own for the field's response): 1.8 h on 16 vCPUs (Intel Xeon).", "Together these used 34 vCPU-hours."]}}